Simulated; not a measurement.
{"subject": "Segregation of Th to the Σ5 (210)[001] symmetric tilt boundary of Ir (fcc)", "series": ["Guests at the Σ5 (210)[001] symmetric tilt boundary of Ir (fcc), in which the guest changes", "Th at the grain boundaries of Ir (fcc), in which the boundary changes", "Th at the Σ5 (210)[001] symmetric tilt boundary of fcc metals, in which the host changes"], "method": "Plane-wave PAW r²SCAN, at a cutoff of 570 eV, with no spin–orbit coupling, zero-point energy or entropy. The periodic cell has 150 sites and one guest for every 0.83 nm² of the boundary, 8.6 Å from its images. Its size is fixed, and its second boundary, whose atoms are held, is 13.3 Å away. The learned potential PET-MAD proposed forms at the boundary from 24 starts. r²SCAN relaxed 6 of those forms, mostly the likeliest to be lowest. The perfect crystal, in a cell of 108 sites, was searched likewise. The starts had the guest both on sites and in holes, and an atom that it replaces goes to the perfect crystal. The boundary has more symmetry than the whole cell, so some of the forms that were relaxed may be near copies. Only the lowest of any that match is listed. A guest beside a vacancy wasn't tried, and a large one may lie lower there. Relaxations ran to 0.015 eV/Å, looser than the program's default, on 5 k-points with a Gaussian smearing of 0.25 eV. Each energy is a single point on 25 k-points, at a smearing of 0.15 eV, with a search for lower electronic states, extrapolated to no smearing. In those the program solves a few k-points and interpolates to the rest, which isn't its default, and the search's trials take a coarser mesh. The other cells' meshes are about as dense. The other methods are such single points on r²SCAN's lowest structures, scaled to their own volume of Ir: PBEsol (330 eV, lengths × 0.9959) and RPBE (330 eV, lengths × 1.011). Neighbours are an element's atoms up to 1.25 times as far as its nearest. A segregation energy is a form's energy less that of the guest's lowest form in the perfect crystal, so a negative one means that the boundary binds it. Whether the guest would dissolve or precipitate isn't tested.", "known_errors": "In our tests on 14 cases in metals, twice the area moved the lowest segregation energy by 0.04 eV on average (6% of the mean size, and at most 0.20 eV), and the change in the work of separation by 0.05 eV on average (5% of the mean size, and at most 0.39 eV). Harder searches on other potentials found a form over 0.05 eV lower, in the bulk or at the boundary, in none of 40 random cases, and on the faces in 1 of 40.", "lab_check": "This sort missed its lab check, of segregation energies in metals. Differences between guests' enthalpies in one metal were off by 0.43 eV, or 139% of their measured size. The median of three of our higher-energy boundaries stood for a polycrystal. Ours is the lowest site's energy at 0 K, while a measurement is made hot, and averages over many sites.", "clean_boundary": {"method": "r²SCAN", "crystal": "fcc", "sigma": 5, "disorientation_deg": 36.87, "energy_J_m2": 1.634, "excess_volume_A": 0.4, "work_of_separation_J_m2": 5.07, "roomiest_hole_radius_A": 2.25, "roomiest_hole_radius_in_the_bulk_A": 1.92, "repeat_in_coincidence_cells": 1, "found_by": "A search of 5,099 trials on interatomic potentials, ranked by the learned PET-MAD, varied the grains' slide, the boundary's number of atoms and its repeat, at the crystal's composition. r²SCAN relaxed the lowest candidates, and this is the lowest of those that ended soundly, or the simplest that ties with it."}, "in_the_perfect_crystal": [{"form": "in place of Ir", "r²SCAN": {"site_without_the_guest": {"neighbours": "12 Ir at a mean 2.72 Å", "Voronoi_volume_A3": 14.2}, "guest_to_neighbours_A": {"Ir": [2.81, 2.81, 2.81, 2.81, 2.81, 2.81, 2.81, 2.81, 2.81, 2.81, 2.81, 2.81]}, "guest_Voronoi_volume_A3": 15.7, "largest_move_of_the_host_A": 0.09, "guest_Bader_charge_e": 1.69}}], "at_the_boundary": [{"form": "in place of Ir, on the plane (the roomiest site)", "r²SCAN": {"site_without_the_guest": {"neighbours": "12 Ir at a mean 2.85 Å", "Voronoi_volume_A3": 16.9}, "guest_to_neighbours_A": {"Ir": [2.93, 2.93, 2.93, 2.93, 2.94, 2.94, 2.94, 2.94, 2.94, 2.95, 2.98, 2.98]}, "guest_Voronoi_volume_A3": 18.7, "largest_move_of_the_host_A": 0.14, "guest_Bader_charge_e": 1.86, "segregation_energy_eV": -3.05}}, {"form": "in place of Ir, 1.8 Å from the plane", "r²SCAN": {"site_without_the_guest": {"neighbours": "11 Ir at a mean 2.74 Å", "Voronoi_volume_A3": 15.5}, "guest_off_that_site_A": 0.57, "guest_to_neighbours_A": {"Ir": [2.79, 2.79, 2.82, 2.82, 2.84, 2.96, 3.01, 3.01, 3.14, 3.14, 3.19, 3.3, 3.49]}, "guest_Voronoi_volume_A3": 18.5, "largest_move_of_the_host_A": 0.33, "guest_Bader_charge_e": 1.84, "segregation_energy_eV": -2.88}}, {"form": "in place of Ir, 1.9 Å from the plane", "r²SCAN": {"site_without_the_guest": {"neighbours": "11 Ir at a mean 2.74 Å", "Voronoi_volume_A3": 15.5}, "guest_off_that_site_A": 0.57, "guest_to_neighbours_A": {"Ir": [2.79, 2.79, 2.81, 2.81, 2.85, 2.96, 3.01, 3.01, 3.14, 3.14, 3.2, 3.3]}, "guest_Voronoi_volume_A3": 18.5, "largest_move_of_the_host_A": 0.32, "guest_Bader_charge_e": 1.84, "segregation_energy_eV": -2.85}}, {"form": "in place of Ir, 1.2 Å from the plane", "r²SCAN": {"site_without_the_guest": {"neighbours": "10 Ir at a mean 2.69 Å", "Voronoi_volume_A3": 15.0}, "guest_off_that_site_A": 0.4, "guest_to_neighbours_A": {"Ir": [2.47, 2.78, 2.78, 2.83, 2.88, 2.91, 2.91, 3.02]}, "guest_Voronoi_volume_A3": 18.4, "largest_move_of_the_host_A": 0.49, "guest_Bader_charge_e": 1.75, "segregation_energy_eV": -1.41}}, {"form": "in place of Ir, 3.6 Å from the plane (the tightest site)", "r²SCAN": {"site_without_the_guest": {"neighbours": "12 Ir at a mean 2.72 Å", "Voronoi_volume_A3": 14.2}, "guest_to_neighbours_A": {"Ir": [2.72, 2.77, 2.79, 2.79, 2.84, 2.84, 2.84, 2.84, 2.84, 2.85, 2.87, 2.87]}, "guest_Voronoi_volume_A3": 15.9, "largest_move_of_the_host_A": 0.17, "guest_Bader_charge_e": 1.69, "segregation_energy_eV": -0.08}}], "lowest_form": {"segregation_energy_eV": {"r²SCAN": -3.05, "PBEsol": -3.0, "RPBE": -2.8}, "agreement": "The methods agree on the sign. In r²SCAN, PBEsol and RPBE the boundary binds the guest. They span 0.25 eV, or 8% of the largest."}, "cohesion": {"method": "The cell is parted at the weakest cut that was found for the clean boundary (others may be as weak) by 13 Å of vacuum, with a dipole correction, and relaxed. The change in the work of separation is the guest's energy on the faces less that in its lowest form at the boundary (Rice and Wang's measure), so a positive one strengthens it and a negative one embrittles it. This is ideal brittle parting, with no plasticity, and it matters only as far as the guest gathers there. r²SCAN relaxed 3 of the potential's forms on the faces. Some places that would also draw an added Ir atom out of the perfect crystal aren't counted for an added guest.", "lab_check": "This sort passed its lab check, of the sign of a guest's effect on cohesion in metals. Most of those measurements are loose, and the size of the change is unchecked.", "doubts": ["Some of these results are doubtful; see the notes after them."], "with_the_guest_in_its_lowest_form_on_or_just_under_either_face": {"form": "in place of Ir, 0.5 Å beyond the outermost plane of a face", "r²SCAN": {"site_without_the_guest": {"neighbours": "6 Ir at a mean 2.63 Å"}, "guest_off_that_site_A": 0.53, "guest_to_neighbours_A": {"Ir": [2.88, 2.89, 2.89, 2.89, 3.0, 3.02]}, "largest_move_of_the_host_A": 0.1, "guest_Bader_charge_e": 1.85, "change_in_work_function_eV": -1.06, "segregation_energy_eV": -5.5}, "change_in_work_of_separation_eV_per_guest": {"r²SCAN": -2.45, "PBEsol": -2.38, "RPBE": -1.95}, "at_this_coverage": {"r²SCAN": {"J_m2": -0.47, "percent_of_the_clean_work": -9.4}}, "agreement": "The methods agree on the sign. In r²SCAN, PBEsol and RPBE it lowers the work of separation of the boundary. They span 0.50 eV, or 20% of the largest."}, "with_the_guest_left_where_that_cut_finds_it": "the same form", "notes_on_the_results": {"doubts": ["So its faces are metastable, and the value of a guest that disturbs them is unsure by up to about 0.5 eV."]}}, "structure": {"about": "The lowest form at the boundary, relaxed in r²SCAN, in Å, from the guest outwards. The boundary is normal to z.", "cell": [[9.612, 4.299, 0.0], [0.0, 8.598, 0.0], [0.0, 0.0, 26.601]], "atoms": "Th 0.00 0.00 0.00; Ir -1.97 -0.85 -1.99; Ir 1.97 -0.85 -1.99; Ir -1.97 -0.86 1.99; Ir 1.97 -0.86 1.99; Ir -2.00 1.76 1.23; Ir 2.00 1.76 1.23; Ir 0.00 -2.67 -1.23; Ir -2.00 1.77 -1.23; Ir 2.00 1.77 -1.23; Ir 0.00 -2.68 1.23; Ir 0.00 0.91 2.83; Ir 0.00 0.92 -2.83; Ir -3.80 -0.02 0.00; Ir 3.80 -0.03 0.00; Ir 0.00 3.39 1.91; Ir 0.00 3.40 -1.91; Ir 0.00 -1.66 -3.67; Ir 0.00 -1.67 3.67; Ir 1.92 4.26 0.00; Ir -1.92 -4.34 0.00; Ir -3.85 -2.57 -1.21; Ir 3.85 -2.57 -1.21; Ir -3.84 -2.58 1.21; Ir 1.94 -3.42 -2.80; Ir -1.94 -3.42 -2.80; Ir -1.93 -3.43 2.80; Ir 1.94 -3.43 2.80; Ir -3.85 0.88 2.82; Ir 3.85 0.88 2.82; Ir -3.85 0.90 -2.82; Ir 3.85 0.90 -2.82; Ir -1.92 0.03 4.53; Ir 1.92 0.03 4.53; Ir 1.92 0.05 -4.53; Ir -1.92 0.05 -4.53; Ir -1.92 2.63 3.71; Ir 1.93 2.63 3.71; Ir -1.92 2.64 -3.71; Ir 1.92 2.64 -3.71; Ir 3.90 3.49 1.92; Ir 3.89 3.51 -1.92; Ir 3.87 -1.67 -3.73; Ir -3.87 -1.67 -3.73; Ir -3.87 -1.69 3.73; Ir 3.87 -1.69 3.73; Ir 0.00 1.77 5.42; Ir 0.00 1.79 -5.42; Ir 0.00 -4.26 -4.51; Ir 0.00 -4.27 4.51; Ir -1.92 -2.54 -5.38; Ir 1.92 -2.54 -5.38; Ir -1.92 -2.55 5.38; Ir 1.92 -2.55 5.38; Ir 0.00 -0.81 -6.28; Ir 0.00 -0.83 6.28; Ir -3.89 -5.09 -1.92; Ir -3.89 -5.10 1.92; Ir -3.84 1.75 5.39; Ir 3.84 1.75 5.39; Ir -3.84 1.77 -5.39; Ir 3.84 1.77 -5.39; Ir 3.85 6.01 1.21; Ir -3.84 -4.26 -4.53; Ir -3.84 -4.27 4.53; Ir 3.85 4.32 4.53; Ir 3.85 4.34 -4.53; Ir -1.92 0.88 7.07; Ir 1.93 0.88 7.07; Ir -1.92 0.90 -7.07; Ir 1.93 0.90 -7.07; Ir -3.84 -0.81 -6.29; Ir 3.84 -0.81 -6.29; Ir -3.84 -0.83 6.29; Ir 3.84 -0.83 6.29; Ir 1.92 3.47 6.29; Ir 1.92 3.49 -6.29; Ir 0.00 -3.40 -7.06; Ir 0.00 -3.42 7.06; Ir -1.92 -5.11 -6.29; Ir -1.92 -5.13 6.29; Ir -1.92 -1.69 -7.96; Ir 1.92 -1.69 -7.96; Ir 1.92 -1.71 7.96; Ir -1.92 -1.71 7.96; Ir 0.00 2.59 7.97; Ir 0.00 2.61 -7.97; Ir -3.84 -3.40 -7.07; Ir -3.84 -3.42 7.07; Ir 0.00 0.03 -8.84; Ir 0.00 0.01 8.84; Ir 3.84 2.59 7.97; Ir 3.84 2.61 -7.97; Ir 3.85 5.17 7.07; Ir 3.85 5.19 -7.07; Ir -3.85 0.04 -8.83; Ir -3.85 0.02 8.83; Ir 3.85 0.04 -8.83; Ir 3.85 0.02 8.83; Ir 0.00 -2.56 -9.64; Ir 0.00 -2.58 9.64; Ir -1.92 1.72 9.64; Ir 1.92 1.72 9.64; Ir -1.92 1.74 -9.64; Ir 1.92 1.74 -9.64; Ir -1.92 -4.26 -8.84; Ir -1.92 -4.28 8.84; Ir 1.92 4.32 8.84; Ir 1.92 4.34 -8.84; Ir -3.84 -5.98 -7.97; Ir -3.84 -2.56 -9.64; Ir -3.84 -6.01 7.97; Ir 3.85 -2.56 -9.64; Ir -3.85 -2.58 9.64; Ir -1.92 -0.82 -10.53; Ir 1.93 -0.82 -10.53; Ir -1.92 -0.84 10.53; Ir 1.92 -0.84 10.53; Ir 0.00 3.46 10.53; Ir 0.00 3.48 -10.53; Ir 0.00 0.90 -11.43; Ir 0.00 0.88 11.43; Ir 3.85 3.46 10.53; Ir 3.85 3.48 -10.53; Ir 3.85 6.01 9.64; Ir -1.92 -3.40 -11.43; Ir 1.92 -3.40 -11.43; Ir -1.92 -3.42 11.43; Ir 1.92 -3.42 11.43; Ir -3.84 0.90 -11.43; Ir -3.84 0.88 11.43; Ir 3.85 0.90 -11.43; Ir 3.85 0.88 11.43; Ir 0.00 -1.64 -12.10; Ir 0.00 -1.67 12.10; Ir -3.84 -5.12 -10.53; Ir -3.84 -5.14 10.53; Ir -1.92 2.63 12.10; Ir 1.92 2.63 12.10; Ir -1.92 2.66 -12.10; Ir 1.92 2.66 -12.10; Ir -3.84 -1.64 -12.10; Ir 3.85 -1.64 -12.10; Ir -3.84 -1.67 12.10; Ir 3.85 -1.67 12.10; Ir -1.92 0.09 -13.29; Ir 1.92 0.09 -13.29; Ir 0.00 -4.21 -13.29; Ir -3.84 -4.21 -13.29; Ir 3.85 4.39 -13.29"}, "run_times": ["relaxations with the learned potential PET-MAD, which propose the guest's sites, 3 runs (108 to 150 atoms): 124 to 200 s each on 16 vCPUs (AMD EPYC, Intel Xeon).", "r²SCAN relaxation, 4 runs (108 to 109 atoms): 135 to 520 s each on 8 vCPUs (AMD EPYC).", "r²SCAN single point, with a search for lower electronic states, in the DFT code, 3 runs (108 to 150 atoms): 302 to 1,207 s each on 16 vCPUs (AMD EPYC).", "PBEsol stresses of the perfect crystal, for its lattice, in the DFT code (1 atoms): 5 s on 16 vCPUs (AMD EPYC).", "PBEsol single point, with a search for lower electronic states, in the DFT code, 2 runs (108 atoms): 139 to 169 s each on 8 vCPUs (AMD EPYC).", "RPBE stresses of the perfect crystal, for its lattice, in the DFT code (1 atoms): 5 s on 16 vCPUs (AMD EPYC).", "RPBE single point, with a search for lower electronic states, in the DFT code, 2 runs (108 atoms): 145 to 184 s each on 8 vCPUs (AMD EPYC).", "r²SCAN relaxation, 6 runs (150 atoms): 18 to 32 s each on one H200.", "r²SCAN relaxation, 8 runs (150 atoms): 206 to 496 s each on 16 vCPUs (AMD EPYC, Intel Xeon).", "r²SCAN single point, with a search for lower electronic states, in the DFT code, 7 runs (150 atoms): 67 to 124 s each on one H200.", "PBEsol single point, with a search for lower electronic states, in the DFT code, 3 runs (150 atoms): 548 to 561 s each on 16 vCPUs (AMD EPYC).", "RPBE single point, with a search for lower electronic states, in the DFT code, 3 runs (150 atoms): 440 to 690 s each on 16 vCPUs (AMD EPYC).", "r²SCAN relaxation (150 atoms): 33 s on one H100.", "r²SCAN single point, with a search for lower electronic states, in the DFT code (150 atoms): 130 s on one H100.", "PBEsol single point, with a search for lower electronic states, in the DFT code (150 atoms): 40 s on one H100.", "RPBE single point, with a search for lower electronic states, in the DFT code (150 atoms): 37 s on one H200."]}